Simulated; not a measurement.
{"formula": "RbPdH", "space_group": "Cmcm", "property": "orbital make-up of the electronic states", "method": {"name": "r²SCAN, with Löwdin's projections of the states", "program": "our DFT code", "known_error": "In our tests on 61 crystals, our DFT code and VASP agreed within 0.05 eV on a centre and 1 point on a share nine times in ten, but another choice of orbitals often changes a share by 10 to 60% of itself, and typically moves a centre by 0.1 eV, or by 0.3 for an early metal's d and 0.7 for a metal's p."}, "notes": ["Our DFT code projects the states on free atoms' orbitals, made orthogonal by Löwdin's method, and our own script averages over energy, so counts and shares are approximate.", "A shell's centre is the mean energy of the middle 80% of its filled states, over all its element's atoms, and its marks are the means around their 10% and 90% points. Its count includes its share of the bonds, so a formally empty shell has one too.", "Energies are from the valence-band top, and states are counted down to −12 eV, or −17 for Rb 4p. A shell may have gaps between its marks, so its centre is a mean and needn't be a level. Weight in a distant band can pull a mark far out, and the centre too.", "The shares of the highest filled and the lowest empty state are means over any states that are degenerate with them. Those within 0.3 eV can differ, since a flatter band nearby can outweigh that state.", "These states are calculated without spin–orbit coupling, which would split Rb 4p."], "caution": "Some of these results are doubtful; see the notes after them.", "values": {"filled_shells": {"Rb 4p": {"electrons_per_atom": 6.0, "centre_eV": -11.5, "lower_mark_eV": -11.7, "upper_mark_eV": -11.4}, "Pd 4d": {"electrons_per_atom": 9.6, "centre_eV": -1.18, "lower_mark_eV": -3.0, "upper_mark_eV": -0.3}, "H 1s": {"electrons_per_atom": 1.2, "centre_eV": -4.28, "lower_mark_eV": -6.3, "upper_mark_eV": -1.7}}, "shares_within_0.3_eV_of_the_valence_band_top_percent": {"Pd 4d": 90, "H 1s": 4, "the rest": 5}, "shares_within_0.3_eV_of_the_conduction_band_bottom_percent": {"Pd 4d": 4, "H 1s": 2, "the rest": 93}, "shares_of_the_highest_filled_state_percent": {"Pd 4d": 100}, "shares_of_the_lowest_empty_state_percent": {"H 1s": 4, "the rest": 96}}, "structure": {"cell": {"a": 5.764, "b": 9.225, "c": 5.48}, "sites": [["Rb", "4c", 0, 0.3293, 0.25], ["Pd", "4a", 0, 0, 0], ["H", "4c", 0, 0.8851, 0.25]], "relaxed_in": "r²SCAN", "starting_structure": "a guess, made by putting other elements into another crystal's structure, and relaxing or resizing it with learned potentials"}, "ground_state": {"method": "r²SCAN", "program": "our DFT code", "energy_above_hull_meV_per_atom": 0, "magnetic_order": "none"}, "notes_on_the_results": {"notes": ["The highest energy at which Rb 4p holds most of the states is −11.29 eV, and the next band begins 4.70 eV above that.", "The rest of the states lies in shells that aren't named, such as most elements' outer s, or in no orbital, as between the atoms. At the conduction-band bottom it is so large that the named shells are a poor description. Most metals' empty p shells aren't projected on, so their neighbours' counts and shares take in part of that weight.", "The remaining notes are on the crystal's structure and ground state.", "At its size, the gap in r²SCAN is typically 20 to 40% too narrow, by our tests, and can be under half the real one."]}, "run_times": {"this_property": ["Our DFT code, r²SCAN single point with density of states (6 atoms, 5×5×5 k-mesh, 1,440-point k-mesh for the density of states): 11 s on 16 vCPUs (Intel Xeon)."]}}